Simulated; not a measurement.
{"material": "Fm-3m CoSi₂(111) on Fm-3m GeTe(111)", "family": "metals on semiconductors and insulators", "design": {"substrate": "GeTe Fm-3m", "film": "CoSi2", "fit": 1}, "method": "One abrupt interface between two stoichiometric slabs in vacuum, at 0 K, with the film strained to the substrate. Indices are on the axes of each space group's standard setting. Each crystal was relaxed beforehand in r²SCAN+rVV10 in VASP. The learned potential PET-MAD ranked its faces and endings, and with D3 chose the arrangement, and but for magnetic metals and some other magnets set the film's thinning and inner displacements and each slab's far face, which DFT holds as they are. r²SCAN+rVV10 in our DFT code (PAW, 480 eV, dipole correction) relaxed up to 6 Å on each side of the interface, and the same atoms of each slab alone, for up to three pairs of endings. The values are those of the pair with the highest work of separation less the cost of its two cuts, which is the potential's less what the bare slabs gain in DFT. Band edges are those of the unstrained bulk crystals in HSE06, plus any spin–orbit shift from r²SCAN in VASP, lined up by the atoms' potentials in each slab's middle, and followed to the interface along any field there.", "check_against_measurements": {"summary": "The barriers were compared with published measurements on 249 pairs, whatever face was measured and with a pair's two barriers related by its measured gap, and were 0.45 eV off for electrons and 0.53 for holes (root mean square), with the largest misses on wide gaps. Their differences between two substrates under one metal beat predicting none, though for electrons only narrowly without the gaps of over 5 eV, but those between two metals on one substrate didn't: they were 0.44 eV off against 0.38, though 70% of those measured at 0.2 eV or more had the right sign. The works were compared with those of 62 pairs, mostly from liquid drops on ceramics or glass and then raised by 28% (the median by which the solid metals' calculated surface energies exceed their liquids' measured surface tensions), and were 0.76 J/m² too high on average, most of all on nitrides, SiC and diamond, and their differences were worse than predicting none (1.04 against 0.54 J/m²). The dipole is unchecked. Where two metals' barriers were calculated to differ by 0.65 eV or more, the measured difference was typically a third of that, so a ranking of metals is the calculation's, and may not hold in real contacts. The 25 electron barriers that were calculated at 0.6 eV or less, with 1.5 eV or more for holes, were 0.5 eV too low on average. About a fifth of the library was added after this comparison: most of its magnets, ordered alloys and semimetals, every crystal of over 24 atoms, and those with Pr, Nd or a noble gas. Eleven electron barriers with those metals, seven of them Cr's, were then 0.77 eV off, or 0.43 without Cr on BN, which was 2.2 eV too low. Three more were stopped unfinished.", "properties": {"electron barrier": {"bar": "missed, with an error in a change of substrate of 0.63 eV, against a bar of 0.40 and 1.31 for predicting no change", "least_change_taken_as_resolved": "0.65 eV"}, "hole barrier": {"bar": "missed, with an error in a change of substrate of 0.80 eV, against a bar of 0.40 and 1.71 for predicting no change", "least_change_taken_as_resolved": "0.8 eV"}}, "failed": {"a barrier's change between two metals on one substrate": "an error of 0.44 eV, against a bar of 0.40 and 0.38 for predicting no change", "work of separation": "an error in a change of 1.04 J/m², against a bar of 0.45 and 0.54 for predicting no change"}}, "known_limit": "Against measurements of liquid metals on crystals with a gap, this method's works of separation did worse than predicting no change. They are those of ideal, clean faces, and can be many times the measured ones, above all on diamond, SiC and nitrides. Our DFT code often warns that a k-mesh, which is shifted off Γ, lacks the crystal's symmetry. For 107 bulk crystals with that warning, the HSE06 gaps were within 0.1 eV of VASP's. Its effect on the slabs is untested.", "warnings": ["GeTe's bare levels, and so the dipole, are those of its partly filled plane, and may be far from a real surface's.", "Spin–orbit coupling may close or invert GeTe's gap, which these edges don't allow for, so they may be out by a few tenths of an eV.", "Nothing tests whether the two crystals would react, or whether this interface could be grown. Other faces, endings or oxygen contents can give very different values."], "caution": "Some of these results are doubtful; see the notes after them.", "substrate": {"formula": "GeTe", "space_group": "Fm-3m", "lattice_lengths_A": [5.945, 5.945, 5.945], "face": "(111)", "cells_in_the_ending": 2, "outer_planes_before_relaxing": "Ge, Te₂ at 1.7 Å", "hse06_gap_eV": 0.28, "r2scan_rvv10_gap_without_spin_orbit_coupling_eV": 0.12, "spin_orbit_coupling_included": true, "bare_ionisation_energy_eV": 4.44, "bare_electron_affinity_eV": 4.16}, "film": {"formula": "CoSi2", "space_group": "Fm-3m", "lattice_lengths_A": [5.308, 5.308, 5.308], "face": "(111)", "cells_in_the_ending": 1, "outer_planes_before_relaxing": "Si, Co at 0.8 Å, Si at 1.5 Å", "note": "The lattice lengths are the unstrained crystal's, and the bare levels the strained film's.", "bare_work_function_eV": 5.17}, "fit": "8 cells of CoSi₂(111) on 6 of GeTe(111), with [10-1] along [1-21], in 91.8 Å² and 180 atoms; the film is strained by −3.0% and −3.0% in the plane and +2.7% along its normal", "values": {"electron_barrier_eV": 0.49, "hole_barrier_eV": -0.21, "work_of_separation_J_per_m2": 0.86, "shortest_distance_across_A": 2.37, "interface_dipole_eV": 0.51}, "standard_errors": {"electron_barrier_eV": 0.21, "hole_barrier_eV": 0.21, "interface_dipole_eV": 0.21}, "definitions": {"electron_barrier_eV": "The substrate's conduction edge less the Fermi level.", "hole_barrier_eV": "The Fermi level less the substrate's valence edge.", "work_of_separation_J_per_m2": "The energy to part the interface into two relaxed slabs, with the film still strained.", "shortest_distance_across_A": "The shortest distance between an atom of the substrate and one of the film.", "interface_dipole_eV": "How far joining raises the film's levels against the substrate's, from where a common vacuum level puts them.", "standard_errors": "Rough allowances for tied endings, a field in a slab, charge in r²SCAN's bands or a semimetal's gap on the k-mesh. They aren't statistical, and leave out the method's own error."}, "search": ["the learned potential PET-MAD, with D3's dispersion, relaxed 32 placings, and has a work of separation of 0.92 J/m² for this one", "GeTe(111) is made neutral by a partly filled outer plane, and ends, before relaxing and in 2 cells of its face, in Ge, Te₂ at 1.7 Å", "CoSi₂ ends, before relaxing and in one cell of its face, in Si, Co at 0.8 Å, Si at 1.5 Å"], "other_endings": [], "bonding": "shortest distance across 2.37 Å (Co–Ge, the film's atom first); contacts within 1.17 times their covalent radii and 0.7 Å of both atoms' shortest: Co–Ge 3.3 per nm² at 2.37–2.45 Å, Si–Ge 6.5 per nm² at 2.44–2.61 Å", "structure": {"cell_A": [[0.0, 7.281, 0.0], [-12.611, 0.0, 0.0], [0.0, 0.0, 50.4]], "symbols": "Ge Te Te Ge Ge Te Te Ge Ge Te Te Ge Ge Te Te Ge Ge Te Te Ge Ge Te Te Ge Ge Te Te Ge Ge Te Te Ge Ge Te Te Ge Ge Te Te Ge Ge Te Te Ge Ge Te Te Ge Ge Te Te Ge Ge Te Te Ge Ge Te Te Ge Ge Te Te Ge Ge Te Te Ge Ge Te Te Ge Ge Te Te Ge Ge Te Te Ge Ge Te Te Ge Si Co Si Si Co Si Si Co Si Si Co Si Si Co Si Si Co Si Si Co Si Si Co Si Si Co Si Si Co Si Si Co Si Si Co Si Si Co Si Si Co Si Si Co Si Si Co Si Si Co Si Si Co Si Si Co Si Si Co Si Si Co Si Si Co Si Si Co Si Si Co Si Si Co Si Si Co Si Si Co Si Si Co Si Si Co Si Si Co Si Si Co Si Si Co Si", "substrate_atoms": 84, "positions_from_the_learned_potential_A": [[-6.29, 6.06, 7.07], [-8.39, 4.82, 8.45], [-6.3, 1.15, 8.46], [-8.4, 0.04, 10.0], [-6.3, 3.71, 10.52], [-6.3, 6.01, 12.07], [-8.4, 2.41, 11.98], [-6.31, 1.21, 13.75], [-4.2, 4.85, 13.75], [-8.41, 7.28, 15.46], [-6.31, 3.64, 15.46], [-8.41, 2.43, 17.18], [-6.31, 6.07, 17.18], [-6.31, 1.21, 18.9], [-4.2, 4.85, 18.9], [-6.31, 3.64, 20.61], [-8.41, 7.28, 20.61], [-8.41, 2.43, 22.33], [-6.31, 6.07, 22.33], [-8.41, 4.85, 24.05], [-6.31, 1.21, 24.05], [-6.31, 3.63, 25.61], [-8.43, 7.25, 25.67], [-6.26, 6.09, 27.58], [-8.28, 2.37, 27.64], [-8.43, 4.85, 29.01], [-6.27, 1.15, 29.15], [-6.67, 4.29, 30.9], [-2.09, 6.06, 7.07], [-4.19, 4.82, 8.45], [-2.1, 1.15, 8.46], [-4.2, 0.04, 10.0], [-2.1, 3.71, 10.52], [-2.1, 6.01, 12.07], [-4.2, 2.41, 11.98], [-2.1, 1.21, 13.75], [-0.0, 4.85, 13.75], [-4.2, 7.28, 15.46], [-2.1, 3.64, 15.46], [-4.2, 2.43, 17.18], [-2.1, 6.07, 17.18], [-2.1, 1.21, 18.9], [-0.0, 4.85, 18.9], [-2.1, 3.64, 20.61], [-4.2, 7.28, 20.61], [-4.2, 2.43, 22.33], [-2.1, 6.07, 22.33], [-4.2, 4.85, 24.05], [-2.1, 1.21, 24.05], [-2.07, 3.68, 25.66], [-4.2, 7.27, 25.62], [-2.21, 6.03, 27.62], [-4.22, 2.39, 27.71], [-4.21, 4.84, 29.17], [-2.13, 1.22, 29.21], [-1.46, 3.55, 30.81], [-10.49, 6.06, 7.07], [-12.6, 4.82, 8.45], [-10.5, 1.15, 8.46], [-12.6, 0.04, 10.0], [-10.5, 3.71, 10.52], [-10.51, 6.01, 12.07], [-12.61, 2.41, 11.98], [-10.51, 1.21, 13.75], [-8.41, 4.85, 13.75], [0.0, 7.28, 15.46], [-10.51, 3.64, 15.46], [0.0, 2.43, 17.18], [-10.51, 6.07, 17.18], [-10.51, 1.21, 18.9], [-8.41, 4.85, 18.9], [-10.51, 3.64, 20.61], [0.0, 7.28, 20.61], [0.0, 2.43, 22.33], [-10.51, 6.07, 22.33], [0.0, 4.85, 24.05], [-10.51, 1.21, 24.05], [-10.53, 3.67, 25.67], [-12.6, 0.03, 25.7], [-10.5, 6.03, 27.2], [-0.04, 2.38, 27.57], [-0.04, 4.99, 29.08], [-10.44, 1.16, 29.09], [-10.96, 3.01, 30.87], [-2.22, 2.39, 43.33], [-4.32, 2.39, 42.65], [-3.27, 4.21, 41.8], [-4.32, 2.39, 40.34], [-3.27, 4.21, 39.5], [-2.22, 2.39, 38.67], [-3.27, 4.2, 37.21], [-2.22, 2.39, 36.37], [-4.32, 2.39, 35.54], [-2.23, 2.38, 34.09], [-4.32, 2.4, 33.25], [-3.34, 4.23, 32.54], [-11.67, 0.57, 43.33], [-1.17, 0.56, 42.65], [-0.11, 2.39, 41.8], [-1.17, 0.56, 40.34], [-0.12, 2.38, 39.5], [-11.67, 0.57, 38.67], [-0.12, 2.38, 37.2], [-11.67, 0.56, 36.38], [-1.16, 0.56, 35.55], [-11.66, 0.55, 34.1], [-1.16, 0.55, 33.26], [-0.1, 2.32, 32.53], [-2.22, 6.03, 43.33], [-4.32, 6.03, 42.65], [-3.27, 0.57, 41.8], [-4.32, 6.03, 40.34], [-3.27, 0.56, 39.5], [-2.22, 6.03, 38.67], [-3.26, 0.56, 37.2], [-2.22, 6.01, 36.37], [-4.32, 6.03, 35.55], [-2.22, 6.01, 34.07], [-4.32, 6.04, 33.27], [-3.27, 0.57, 32.57], [-11.67, 4.21, 43.33], [-1.17, 4.21, 42.65], [-0.11, 6.03, 41.8], [-1.17, 4.21, 40.34], [-0.12, 6.03, 39.5], [-11.67, 4.21, 38.67], [-0.11, 6.02, 37.2], [-11.69, 4.2, 36.35], [-1.17, 4.2, 35.53], [-11.69, 4.19, 34.07], [-1.19, 4.2, 33.17], [-0.1, 6.04, 32.56], [-8.52, 2.39, 43.33], [-10.62, 2.39, 42.65], [-9.57, 4.21, 41.8], [-10.62, 2.39, 40.34], [-9.57, 4.21, 39.5], [-8.52, 2.39, 38.67], [-9.58, 4.21, 37.2], [-8.52, 2.39, 36.38], [-10.62, 2.38, 35.55], [-8.52, 2.39, 34.08], [-10.61, 2.36, 33.24], [-9.56, 4.24, 32.51], [-5.37, 0.57, 43.33], [-7.47, 0.56, 42.65], [-6.42, 2.39, 41.8], [-7.47, 0.56, 40.34], [-6.42, 2.38, 39.5], [-5.37, 0.57, 38.67], [-6.42, 2.39, 37.21], [-5.37, 0.57, 36.38], [-7.47, 0.57, 35.54], [-5.37, 0.58, 34.09], [-7.48, 0.58, 33.23], [-6.4, 2.35, 32.49], [-8.52, 6.03, 43.33], [-10.62, 6.03, 42.65], [-9.57, 0.57, 41.8], [-10.62, 6.03, 40.34], [-9.57, 0.56, 39.5], [-8.52, 6.03, 38.67], [-9.57, 0.57, 37.2], [-8.52, 6.03, 36.37], [-10.62, 6.02, 35.54], [-8.5, 6.04, 34.08], [-10.63, 6.02, 33.25], [-9.57, 0.54, 32.57], [-5.37, 4.21, 43.33], [-7.47, 4.21, 42.65], [-6.42, 6.03, 41.8], [-7.47, 4.21, 40.34], [-6.42, 6.03, 39.5], [-5.37, 4.21, 38.67], [-6.42, 6.03, 37.21], [-5.37, 4.21, 36.37], [-7.48, 4.21, 35.55], [-5.4, 4.22, 34.09], [-7.5, 4.2, 33.24], [-6.4, 6.09, 32.49]], "relaxed_positions_A": [[-6.29, 6.06, 7.07], [-8.39, 4.82, 8.45], [-6.3, 1.15, 8.46], [-8.4, 0.04, 10.0], [-6.3, 3.71, 10.52], [-6.3, 6.01, 12.07], [-8.4, 2.41, 11.98], [-6.31, 1.21, 13.75], [-4.2, 4.85, 13.75], [-8.41, 7.28, 15.46], [-6.31, 3.64, 15.46], [-8.41, 2.43, 17.18], [-6.31, 6.07, 17.18], [-6.31, 1.21, 18.9], [-4.2, 4.85, 18.9], [-6.31, 3.64, 20.61], [-8.41, 7.28, 20.61], [-8.41, 2.43, 22.33], [-6.31, 6.07, 22.33], [-8.41, 4.85, 24.05], [-6.31, 1.21, 24.05], [-6.3, 3.67, 25.67], [-8.4, 7.3, 25.73], [-6.3, 6.16, 27.62], [-8.27, 2.46, 27.67], [-8.46, 4.97, 29.06], [-6.28, 1.25, 29.24], [-6.63, 4.18, 30.8], [-2.09, 6.06, 7.07], [-4.19, 4.82, 8.45], [-2.1, 1.15, 8.46], [-4.2, 0.04, 10.0], [-2.1, 3.71, 10.52], [-2.1, 6.01, 12.07], [-4.2, 2.41, 11.98], [-2.1, 1.21, 13.75], [0.0, 4.85, 13.75], [-4.2, 7.28, 15.46], [-2.1, 3.64, 15.46], [-4.2, 2.43, 17.18], [-2.1, 6.07, 17.18], [-2.1, 1.21, 18.9], [0.0, 4.85, 18.9], [-2.1, 3.64, 20.61], [-4.2, 7.28, 20.61], [-4.2, 2.43, 22.33], [-2.1, 6.07, 22.33], [-4.2, 4.85, 24.05], [-2.1, 1.21, 24.05], [-2.08, 3.69, 25.72], [-4.18, 7.31, 25.69], [-2.17, 5.91, 27.41], [-4.23, 2.49, 27.79], [-4.2, 4.93, 29.23], [-2.15, 1.41, 29.43], [-1.52, 3.66, 30.74], [-10.49, 6.06, 7.07], [-12.6, 4.82, 8.45], [-10.5, 1.15, 8.46], [-12.6, 0.04, 10.0], [-10.5, 3.71, 10.52], [-10.51, 6.01, 12.07], [-12.61, 2.41, 11.98], [-10.51, 1.21, 13.75], [-8.41, 4.85, 13.75], [0.0, 7.28, 15.46], [-10.51, 3.64, 15.46], [0.0, 2.43, 17.18], [-10.51, 6.07, 17.18], [-10.51, 1.21, 18.9], [-8.41, 4.85, 18.9], [-10.51, 3.64, 20.61], [0.0, 7.28, 20.61], [0.0, 2.43, 22.33], [-10.51, 6.07, 22.33], [0.0, 4.85, 24.05], [-10.51, 1.21, 24.05], [-10.54, 3.65, 25.72], [-12.63, 0.08, 25.8], [-10.48, 6.04, 27.12], [0.05, 2.39, 27.6], [0.01, 5.06, 29.14], [-10.41, 1.12, 29.11], [-10.95, 2.98, 30.83], [-2.25, 2.35, 43.31], [-4.35, 2.35, 42.64], [-3.3, 4.17, 41.79], [-4.35, 2.35, 40.32], [-3.3, 4.17, 39.49], [-2.24, 2.35, 38.65], [-3.29, 4.17, 37.2], [-2.23, 2.35, 36.33], [-4.34, 2.36, 35.5], [-2.24, 2.34, 34.04], [-4.33, 2.36, 33.19], [-3.39, 4.21, 32.45], [-11.7, 0.53, 43.31], [-1.19, 0.53, 42.64], [-0.14, 2.35, 41.79], [-1.2, 0.53, 40.32], [-0.15, 2.35, 39.49], [-11.7, 0.53, 38.65], [-0.13, 2.35, 37.21], [-11.69, 0.54, 36.35], [-1.18, 0.52, 35.5], [-11.66, 0.53, 34.06], [-1.16, 0.51, 33.22], [-0.11, 2.26, 32.44], [-2.25, 5.99, 43.31], [-4.35, 5.99, 42.64], [-3.3, 0.53, 41.79], [-4.35, 5.99, 40.32], [-3.3, 0.53, 39.49], [-2.24, 5.99, 38.65], [-3.28, 0.53, 37.19], [-2.22, 5.97, 36.33], [-4.33, 6.0, 35.51], [-2.22, 5.97, 34.02], [-4.33, 6.03, 33.21], [-3.26, 0.55, 32.43], [-11.7, 4.17, 43.31], [-1.19, 4.17, 42.64], [-0.14, 5.99, 41.79], [-1.2, 4.17, 40.32], [-0.15, 5.99, 39.49], [-11.7, 4.17, 38.65], [-0.13, 5.99, 37.21], [-11.72, 4.17, 36.3], [-1.19, 4.16, 35.44], [-11.71, 4.16, 34.0], [-1.21, 4.15, 33.03], [-0.09, 6.03, 32.45], [-8.55, 2.35, 43.31], [-10.65, 2.35, 42.64], [-9.6, 4.17, 41.79], [-10.65, 2.35, 40.32], [-9.6, 4.17, 39.49], [-8.55, 2.35, 38.65], [-9.61, 4.17, 37.2], [-8.54, 2.37, 36.34], [-10.64, 2.36, 35.5], [-8.52, 2.37, 34.04], [-10.6, 2.34, 33.17], [-9.57, 4.25, 32.4], [-5.4, 0.53, 43.31], [-7.5, 0.53, 42.64], [-6.45, 2.35, 41.79], [-7.5, 0.53, 40.32], [-6.45, 2.35, 39.49], [-5.4, 0.53, 38.65], [-6.44, 2.36, 37.2], [-5.39, 0.54, 36.35], [-7.5, 0.54, 35.51], [-5.38, 0.55, 34.07], [-7.5, 0.54, 33.22], [-6.39, 2.25, 32.41], [-8.55, 5.99, 43.31], [-10.65, 5.99, 42.64], [-9.6, 0.53, 41.79], [-10.65, 5.99, 40.32], [-9.6, 0.53, 39.49], [-8.55, 5.99, 38.65], [-9.58, 0.53, 37.2], [-8.54, 5.98, 36.33], [-10.64, 5.99, 35.49], [-8.51, 5.98, 34.04], [-10.63, 5.99, 33.2], [-9.57, 0.49, 32.44], [-5.4, 4.17, 43.31], [-7.5, 4.17, 42.64], [-6.45, 5.99, 41.79], [-7.5, 4.17, 40.32], [-6.45, 5.99, 39.49], [-5.4, 4.17, 38.65], [-6.44, 5.99, 37.2], [-5.39, 4.18, 36.34], [-7.49, 4.17, 35.48], [-5.39, 4.19, 34.06], [-7.47, 4.15, 33.1], [-6.41, 6.07, 32.48]], "largest_force_eV_per_A": 0.033}, "notes_on_the_results": {"warnings": ["The Fermi level has reached r²SCAN's own valence band, whose carriers hold it back, so the barriers are less sure. The edges are read just behind the relaxed atoms.", "A negative barrier's size isn't reliable, since the edges were corrected after the charge had settled, and the k-mesh misses the band's extremum. It means that there is little or no barrier, and that the other is about the gap."]}, "run_times": ["structure search with the learned potential PET-MAD and D3 (180 atoms): 237 s on 16 vCPUs (Intel Xeon).", "r²SCAN+rVV10 potentials and edges of a bulk crystal in our DFT code (2 atoms): 3 s on 16 vCPUs (AMD EPYC).", "HSE06 band edges of a bulk crystal in our DFT code (2 atoms): 5 s on 16 vCPUs (AMD EPYC).", "r²SCAN+rVV10 relaxation of a slab in our DFT code, 3 runs (84 to 180 atoms): 78 to 1,111 s each on 16 vCPUs (AMD EPYC, Intel Xeon).", "r²SCAN+rVV10 single point of a slab in our DFT code (180 atoms): 396 s on 60 vCPUs (AMD EPYC).", "r²SCAN+rVV10 single point of a slab in our DFT code, 2 runs (84 to 96 atoms): 148 to 274 s each on 16 vCPUs (AMD EPYC, Intel Xeon)."]}